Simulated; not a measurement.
{"material": "amorphous Si₈₂Mg₁₈ oxide", "family": "silicate, aluminate and oxynitride glasses", "design": {"Al": 0, "Mg": 18, "Sr": 0, "La": 0, "Y": 0, "Sc": 0, "Ta": 0, "Ti": 0, "nitrogen": 0}, "nominal_atomic_percent": {"Si": 29.08, "Mg": 6.38, "O": 64.54}, "method": "One small cell of this glass, which a learned potential quenched from the melt. r²SCAN in the DFT code relaxed the atoms without spin, in a cell whose volume the potential had set, and HSE06 was run on the result. A gap lies between a cell's highest filled and lowest empty levels at Γ, so tail and defect states count. The formation energy is from the elements' crystals and O₂ and N₂ molecules, with no correction. The quench is many orders of magnitude faster than any real melt's, and the glass has no hydrogen or pores, so a deposited film may be denser or lighter. This composition may crystallise or unmix when it is really melted.", "check_against_measurements": "None of these values has been checked against measurements.", "atoms_in_the_cell": {"Mg": 5, "O": 51, "Si": 23}, "shows_crystalline_order": false, "formation_energy_ev_per_atom": -2.893, "r2scan_gap_ev": 4.712, "hse06_gap_ev": 5.822, "relaxation": {"converged": true, "steps": 12, "energy_change_ev": -0.153, "largest_force_left_ev_per_angstrom": 0.039}, "structure_from_the_learned_potential": {"cubic_cell_side_angstrom": 10.512, "positions_angstrom": {"Mg": [[1.028, 9.423, 1.662], [3.937, 5.439, 5.653], [2.291, 5.366, 7.961], [5.868, 3.699, 4.474], [8.613, 7.389, 5.839]], "O": [[3.005, 3.259, 2.314], [7.373, 5.991, 5.609], [5.87, 2.187, 10.492], [1.397, 1.213, 7.649], [0.837, 1.917, 10.129], [3.712, 1.042, 1.108], [2.215, 3.593, 8.562], [7.839, 4.231, 7.582], [2.018, 5.265, 5.912], [1.157, 8.875, 3.439], [0.057, 8.469, 10.5], [8.443, 8.302, 7.439], [4.611, 8.065, 1.866], [5.001, 9.859, 3.775], [3.842, 6.395, 7.378], [2.446, 8.31, 0.373], [3.265, 1.137, 3.903], [9.131, 3.113, 3.499], [9.33, 1.665, 1.315], [4.599, 0.192, 6.316], [5.497, 4.381, 6.262], [8.251, 7.093, 0.337], [1.451, 6.645, 9.044], [5.71, 1.845, 4.531], [10.048, 5.294, 6.757], [1.363, 1.092, 2.022], [0.208, 7.264, 5.433], [9.179, 8.887, 4.422], [7.394, 4.421, 0.164], [0.73, 9.789, 5.944], [9.224, 5.286, 1.783], [1.43, 9.275, 8.472], [7.021, 8.672, 2.864], [4.713, 0.313, 9.16], [5.85, 10.251, 1.128], [9.476, 5.225, 9.451], [7.0, 2.748, 2.218], [5.15, 4.357, 1.34], [6.289, 6.214, 8.123], [4.528, 6.991, 9.932], [3.162, 5.935, 1.553], [9.608, 0.071, 7.886], [4.398, 4.907, 3.794], [6.912, 10.509, 7.723], [8.166, 0.567, 3.36], [5.073, 8.62, 7.892], [9.244, 9.237, 1.769], [10.133, 3.054, 8.126], [0.148, 5.098, 4.034], [0.539, 3.56, 1.794], [8.194, 9.522, 9.809]], "Si": [[9.37, 4.449, 8.005], [0.643, 10.319, 7.481], [1.086, 2.499, 8.606], [2.921, 1.645, 2.402], [0.537, 5.65, 5.507], [3.873, 4.644, 2.286], [5.034, 0.798, 0.172], [5.563, 9.247, 2.399], [0.377, 2.102, 1.124], [5.305, 10.214, 7.734], [8.265, 9.693, 8.158], [8.37, 9.49, 3.127], [3.7, 7.279, 0.782], [4.925, 7.076, 8.334], [8.374, 1.976, 2.611], [0.335, 8.771, 4.761], [6.355, 3.432, 0.868], [8.96, 8.534, 0.288], [4.677, 0.665, 4.708], [1.374, 8.091, 9.573], [10.016, 4.308, 2.798], [8.597, 5.497, 0.281], [6.739, 5.227, 6.875]]}}, "structure_relaxed_by_dft": {"cubic_cell_side_angstrom": 10.512, "positions_angstrom": {"Mg": [[1.042, 9.393, 1.699], [3.83, 5.445, 5.769], [2.219, 5.392, 8.047], [5.954, 3.979, 4.665], [8.447, 7.238, 5.826]], "O": [[3.043, 3.359, 2.358], [7.259, 5.733, 5.604], [5.789, 2.336, 10.362], [1.381, 1.145, 7.583], [0.909, 1.846, 10.089], [3.797, 1.164, 1.115], [2.097, 3.576, 8.472], [7.73, 4.188, 7.718], [1.931, 5.299, 6.001], [1.075, 8.753, 3.457], [0.079, 8.627, 10.442], [8.332, 8.268, 7.357], [4.534, 8.27, 1.896], [5.206, 10.102, 3.725], [3.751, 6.471, 7.47], [2.424, 8.35, 0.411], [3.354, 1.229, 3.907], [9.155, 3.022, 3.443], [9.468, 1.508, 1.312], [4.719, 0.34, 6.265], [5.327, 4.372, 6.476], [8.401, 7.053, 0.289], [1.387, 6.609, 9.201], [5.77, 2.11, 4.506], [9.944, 5.142, 6.756], [1.473, 1.104, 2.025], [0.023, 7.147, 5.424], [9.072, 8.79, 4.403], [7.353, 4.509, 0.132], [0.642, 9.662, 5.941], [9.222, 5.213, 1.794], [1.519, 9.191, 8.401], [6.992, 8.654, 2.743], [4.717, 0.373, 9.114], [5.904, 10.36, 1.037], [9.528, 5.079, 9.471], [7.124, 2.58, 1.992], [5.297, 4.356, 1.581], [6.265, 6.318, 8.106], [4.551, 7.154, 9.946], [3.302, 5.998, 1.567], [9.645, 10.441, 7.968], [4.385, 5.049, 3.908], [6.951, 0.035, 7.72], [8.176, 0.503, 3.334], [5.082, 8.695, 7.805], [9.265, 9.189, 1.763], [10.032, 2.894, 8.126], [0.16, 4.978, 4.05], [0.555, 3.529, 1.725], [8.122, 9.43, 9.783]], "Si": [[9.303, 4.315, 8.03], [0.653, 10.227, 7.47], [1.043, 2.428, 8.537], [3.001, 1.738, 2.416], [0.45, 5.557, 5.549], [3.95, 4.723, 2.391], [5.055, 0.907, 0.098], [5.595, 9.402, 2.335], [0.469, 2.049, 1.082], [5.342, 10.289, 7.688], [8.24, 9.629, 8.135], [8.352, 9.43, 3.09], [3.734, 7.38, 0.804], [4.897, 7.173, 8.328], [8.446, 1.874, 2.535], [0.226, 8.648, 4.765], [6.386, 3.45, 0.847], [8.996, 8.54, 0.257], [4.81, 0.875, 4.682], [1.386, 8.102, 9.585], [10.046, 4.225, 2.78], [8.655, 5.452, 0.271], [6.624, 5.162, 7.006]]}}, "run_times": ["a learned potential's quench at 7 K/ps in LAMMPS, 4 melts to a run, 4 runs (398 to 401 atoms): 4,065 to 4,146 s each on 4 vCPUs (AMD EPYC).", "a learned potential's quench of 6 small cells in LAMMPS (79 atoms): 232 s on 4 vCPUs (AMD EPYC).", "r²SCAN relaxation, 6 runs (79 atoms): 32 to 89 s each on 16 vCPUs (Intel Xeon).", "r²SCAN single point, 6 runs (79 atoms): 9 to 13 s each on 16 vCPUs (Intel Xeon).", "HSE06 single point, 6 runs (79 atoms): 25 to 46 s each on 16 vCPUs (Intel Xeon)."]}